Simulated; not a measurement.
{"material": "Fm-3m Ir(100) on Fm-3m MgS(100)", "family": "metals on semiconductors and insulators", "design": {"substrate": "MgS", "film": "Ir", "fit": 1}, "method": "One abrupt interface between two stoichiometric slabs in vacuum, at 0 K, with the film strained to the substrate. Indices are on the axes of each space group's standard setting. Each crystal was relaxed beforehand in r²SCAN+rVV10 in VASP. The learned potential PET-MAD ranked its faces and endings, and with D3 chose the arrangement, and but for magnetic metals and some other magnets set the film's thinning and inner displacements and each slab's far face, which DFT holds as they are. r²SCAN+rVV10 in our DFT code (PAW, 480 eV, dipole correction) relaxed up to 6 Å on each side of the interface, and the same atoms of each slab alone, for up to three pairs of endings. The values are those of the pair with the highest work of separation less the cost of its two cuts, which is the potential's less what the bare slabs gain in DFT. Band edges are those of the unstrained bulk crystals in HSE06, plus any spin–orbit shift from r²SCAN in VASP, lined up by the atoms' potentials in each slab's middle, and followed to the interface along any field there.", "check_against_measurements": {"summary": "The barriers were compared with published measurements on 249 pairs, whatever face was measured and with a pair's two barriers related by its measured gap, and were 0.45 eV off for electrons and 0.53 for holes (root mean square), with the largest misses on wide gaps. Their differences between two substrates under one metal beat predicting none, though for electrons only narrowly without the gaps of over 5 eV, but those between two metals on one substrate didn't: they were 0.44 eV off against 0.38, though 70% of those measured at 0.2 eV or more had the right sign. The works were compared with those of 62 pairs, mostly from liquid drops on ceramics or glass and then raised by 28% (the median by which the solid metals' calculated surface energies exceed their liquids' measured surface tensions), and were 0.76 J/m² too high on average, most of all on nitrides, SiC and diamond, and their differences were worse than predicting none (1.04 against 0.54 J/m²). The dipole is unchecked. Where two metals' barriers were calculated to differ by 0.65 eV or more, the measured difference was typically a third of that, so a ranking of metals is the calculation's, and may not hold in real contacts. The 25 electron barriers that were calculated at 0.6 eV or less, with 1.5 eV or more for holes, were 0.5 eV too low on average. About a fifth of the library was added after this comparison: most of its magnets, ordered alloys and semimetals, every crystal of over 24 atoms, and those with Pr, Nd or a noble gas. Eleven electron barriers with those metals, seven of them Cr's, were then 0.77 eV off, or 0.43 without Cr on BN, which was 2.2 eV too low. Three more were stopped unfinished.", "properties": {"electron barrier": {"bar": "missed, with an error in a change of substrate of 0.63 eV, against a bar of 0.40 and 1.31 for predicting no change", "least_change_taken_as_resolved": "0.65 eV"}, "hole barrier": {"bar": "missed, with an error in a change of substrate of 0.80 eV, against a bar of 0.40 and 1.71 for predicting no change", "least_change_taken_as_resolved": "0.8 eV"}}, "failed": {"a barrier's change between two metals on one substrate": "an error of 0.44 eV, against a bar of 0.40 and 0.38 for predicting no change", "work of separation": "an error in a change of 1.04 J/m², against a bar of 0.45 and 0.54 for predicting no change"}}, "known_limit": "Against measurements of liquid metals on crystals with a gap, this method's works of separation did worse than predicting no change. They are those of ideal, clean faces, and can be many times the measured ones, above all on diamond, SiC and nitrides. Our DFT code often warns that a k-mesh, which is shifted off Γ, lacks the crystal's symmetry. For 107 bulk crystals with that warning, the HSE06 gaps were within 0.1 eV of VASP's. Its effect on the slabs is untested.", "warnings": ["Nothing tests how far the two crystals would react in time, or whether this interface could be grown. Other faces, endings or oxygen contents can give very different values."], "substrate": {"formula": "MgS", "space_group": "Fm-3m", "lattice_lengths_A": [5.18, 5.18, 5.18], "face": "(100)", "cells_in_the_ending": 1, "outer_planes_before_relaxing": "MgS, MgS at 2.6 Å", "on_the_relaxed_bare_face": "each element's outermost atom lies at a depth of 0.0 Å for S and 0.2 Å for Mg", "hse06_gap_eV": 3.83, "r2scan_rvv10_gap_without_spin_orbit_coupling_eV": 3.46, "spin_orbit_coupling_included": false, "bare_ionisation_energy_eV": 5.99, "bare_electron_affinity_eV": 2.16}, "film": {"formula": "Ir", "space_group": "Fm-3m", "lattice_lengths_A": [3.833, 3.833, 3.833], "face": "(100)", "cells_in_the_ending": 1, "outer_planes_before_relaxing": "Ir, Ir at 1.9 Å", "note": "The lattice lengths are the unstrained crystal's, and the bare levels the strained film's.", "bare_work_function_eV": 5.71}, "fit": "9 cells of Ir(100) on 5 of MgS(100), with [01-1] along [01-3], in 67.1 Å² and 133 atoms; the film is strained by +0.7% and +0.7% in the plane and −0.5% along its normal", "values": {"electron_barrier_eV": 1.21, "hole_barrier_eV": 2.62, "work_of_separation_J_per_m2": 1.67, "shortest_distance_across_A": 2.42, "interface_dipole_eV": 2.34}, "standard_errors": {}, "definitions": {"electron_barrier_eV": "The substrate's conduction edge less the Fermi level.", "hole_barrier_eV": "The Fermi level less the substrate's valence edge.", "work_of_separation_J_per_m2": "The energy to part the interface into two relaxed slabs, with the film still strained.", "shortest_distance_across_A": "The shortest distance between an atom of the substrate and one of the film.", "interface_dipole_eV": "How far joining raises the film's levels against the substrate's, from where a common vacuum level puts them."}, "search": ["the learned potential PET-MAD, with D3's dispersion, relaxed 32 placings, and has a work of separation of 1.70 J/m² for this one", "MgS ends, before relaxing and in one cell of its face, in MgS, MgS at 2.6 Å"], "other_endings": [], "bonding": "shortest distance across 2.42 Å (Ir–S, the film's atom first); contacts within 1.17 times their covalent radii and 0.7 Å of both atoms' shortest: Ir–S 10.4 per nm² at 2.42–2.76 Å, Ir–Mg 16.4 per nm² at 2.61–3.15 Å", "structure": {"cell_A": [[3.663, 7.326, 0.0], [-7.326, 3.663, 0.0], [0.0, 0.0, 43.2]], "symbols": "Mg S Mg S Mg S Mg S Mg S Mg S Mg S Mg S Mg S Mg S Mg S Mg S Mg S Mg S Mg S Mg S Mg S Mg S Mg S Mg S Mg S Mg S Mg S Mg S Mg S Mg S Mg S Mg S Mg S Mg S Mg S Mg S Mg S Mg S Mg S Ir Ir Ir Ir Ir Ir Ir Ir Ir Ir Ir Ir Ir Ir Ir Ir Ir Ir Ir Ir Ir Ir Ir Ir Ir Ir Ir Ir Ir Ir Ir Ir Ir Ir Ir Ir Ir Ir Ir Ir Ir Ir Ir Ir Ir Ir Ir Ir Ir Ir Ir Ir Ir Ir Ir Ir Ir Ir Ir Ir Ir Ir Ir", "substrate_atoms": 70, "positions_from_the_learned_potential_A": [[-0.0, 7.32, 7.14], [-1.83, 5.49, 6.96], [-1.83, 5.49, 9.57], [-3.66, 7.32, 9.65], [-3.66, 3.66, 12.21], [-1.83, 5.49, 12.21], [-1.83, 5.49, 14.8], [-0.0, 3.66, 14.8], [-3.66, 3.66, 17.39], [-1.83, 5.49, 17.39], [-1.84, 5.52, 19.94], [-3.66, 3.63, 19.98], [-3.69, 3.7, 22.5], [-1.85, 5.5, 22.51], [-3.67, 3.66, 7.14], [-1.83, 9.15, 6.96], [-1.83, 9.16, 9.57], [-3.66, 10.99, 9.65], [-3.66, 7.33, 12.21], [-1.83, 9.16, 12.21], [-1.83, 9.16, 14.8], [-0.0, 7.33, 14.8], [-3.66, 7.33, 17.39], [-1.83, 9.16, 17.39], [-1.84, 9.15, 19.92], [-3.69, 7.36, 20.01], [-3.61, 7.32, 22.54], [-1.82, 9.1, 22.84], [-3.67, 7.32, 7.14], [-5.5, 5.49, 6.96], [-5.49, 5.49, 9.57], [-0.0, 3.66, 9.65], [0.0, 0.0, 12.21], [-5.49, 5.49, 12.21], [-5.49, 5.49, 14.8], [-3.66, 3.66, 14.8], [0.0, 0.0, 17.39], [-5.49, 5.49, 17.39], [-5.49, 5.46, 19.95], [-3.67, 10.93, 20.11], [-0.02, 0.14, 22.73], [-5.44, 5.5, 22.56], [3.66, 7.32, 7.14], [1.83, 5.49, 6.96], [1.83, 5.49, 9.57], [-0.0, 7.32, 9.65], [-0.0, 3.66, 12.21], [1.83, 5.49, 12.21], [1.83, 5.49, 14.8], [-3.66, 7.33, 14.8], [-0.0, 3.66, 17.39], [1.83, 5.49, 17.39], [1.82, 5.51, 19.91], [0.04, 3.69, 19.98], [-0.05, 3.64, 22.48], [1.69, 5.49, 22.87], [-0.0, 3.66, 7.14], [-1.83, 1.83, 6.96], [-1.83, 1.83, 9.57], [-3.66, 3.66, 9.65], [-0.0, 7.33, 12.21], [-1.83, 1.83, 12.21], [-1.83, 1.83, 14.8], [-0.0, 0.0, 14.8], [-0.0, 7.33, 17.39], [-1.83, 1.83, 17.39], [-1.78, 1.84, 19.95], [0.01, 7.36, 20.02], [0.01, 7.28, 22.54], [-1.81, 1.92, 22.57], [1.76, 7.06, 36.24], [-0.08, 0.35, 34.44], [1.75, 7.06, 32.52], [-0.08, 0.35, 30.6], [1.76, 7.05, 28.68], [-0.07, 0.36, 26.73], [1.77, 7.01, 24.88], [-0.68, 2.18, 36.24], [1.14, 2.79, 34.44], [-0.69, 2.18, 32.52], [1.14, 2.79, 30.6], [-0.71, 2.18, 28.68], [1.06, 2.77, 26.75], [-0.77, 2.18, 24.8], [0.54, 4.62, 36.24], [2.37, 5.23, 34.44], [0.53, 4.62, 32.52], [2.36, 5.23, 30.6], [0.55, 4.61, 28.68], [2.42, 5.26, 26.78], [0.56, 4.58, 24.92], [-3.13, 9.5, 36.24], [-4.96, 2.79, 34.44], [-3.13, 9.51, 32.52], [-4.96, 2.79, 30.6], [-3.12, 9.51, 28.69], [-4.99, 2.85, 26.79], [-3.1, 9.51, 24.9], [-5.57, 4.62, 36.24], [-3.74, 5.23, 34.44], [-5.57, 4.62, 32.52], [-3.74, 5.23, 30.6], [-5.58, 4.64, 28.68], [-3.72, 5.23, 26.81], [-5.54, 4.67, 24.83], [-4.35, 7.06, 36.24], [-2.52, 7.67, 34.44], [-4.35, 7.06, 32.52], [-2.52, 7.68, 30.6], [-4.36, 7.08, 28.67], [-2.5, 7.64, 26.81], [-4.32, 7.06, 25.06], [-0.68, 8.28, 36.24], [-2.52, 1.57, 34.44], [-0.69, 8.28, 32.52], [-2.52, 1.57, 30.6], [-0.68, 8.29, 28.68], [-2.53, 1.49, 26.75], [-0.68, 8.29, 24.92], [-3.13, 3.4, 36.24], [-1.3, 4.01, 34.44], [-3.13, 3.4, 32.52], [-1.3, 4.01, 30.6], [-3.14, 3.39, 28.67], [-1.24, 4.02, 26.75], [-3.15, 3.41, 25.06], [-1.91, 5.84, 36.24], [-0.08, 6.45, 34.44], [-1.91, 5.84, 32.52], [-0.08, 6.45, 30.6], [-1.9, 5.82, 28.69], [-0.11, 6.46, 26.76], [-1.93, 5.83, 24.87]], "relaxed_positions_A": [[-0.0, 7.32, 7.14], [-1.83, 5.49, 6.96], [-1.83, 5.49, 9.57], [-3.66, 7.32, 9.65], [-3.66, 3.66, 12.21], [-1.83, 5.49, 12.21], [-1.83, 5.49, 14.8], [0.0, 3.66, 14.8], [-3.66, 3.66, 17.39], [-1.83, 5.49, 17.39], [-1.84, 5.51, 19.97], [-3.66, 3.64, 19.97], [-3.69, 3.67, 22.54], [-1.86, 5.5, 22.52], [-3.67, 3.66, 7.14], [-1.83, 9.15, 6.96], [-1.83, 9.16, 9.57], [-3.66, 10.99, 9.65], [-3.66, 7.33, 12.21], [-1.83, 9.16, 12.21], [-1.83, 9.16, 14.8], [0.0, 7.33, 14.8], [-3.66, 7.33, 17.39], [-1.83, 9.16, 17.39], [-1.84, 9.15, 19.99], [-3.69, 7.34, 19.99], [-3.64, 7.32, 22.57], [-1.84, 9.1, 22.81], [-3.67, 7.32, 7.14], [-5.5, 5.49, 6.96], [-5.49, 5.49, 9.57], [-0.0, 3.66, 9.65], [0.0, 0.0, 12.21], [-5.49, 5.49, 12.21], [-5.49, 5.49, 14.8], [-3.66, 3.66, 14.8], [0.0, 0.0, 17.39], [-5.49, 5.49, 17.39], [-5.5, 5.45, 19.99], [-3.67, 10.94, 20.04], [-0.02, 0.09, 22.73], [-5.46, 5.47, 22.57], [3.66, 7.32, 7.14], [1.83, 5.49, 6.96], [1.83, 5.49, 9.57], [-0.0, 7.32, 9.65], [0.0, 3.66, 12.21], [1.83, 5.49, 12.21], [1.83, 5.49, 14.8], [-3.66, 7.33, 14.8], [0.0, 3.66, 17.39], [1.83, 5.49, 17.39], [1.8, 5.51, 20.0], [0.02, 3.67, 19.95], [-0.03, 3.65, 22.51], [1.7, 5.5, 22.72], [-0.0, 3.66, 7.14], [-1.83, 1.83, 6.96], [-1.83, 1.83, 9.57], [-3.66, 3.66, 9.65], [0.0, 7.33, 12.21], [-1.83, 1.83, 12.21], [-1.83, 1.83, 14.8], [0.0, 0.0, 14.8], [0.0, 7.33, 17.39], [-1.83, 1.83, 17.39], [-1.79, 1.83, 19.99], [-0.0, 7.36, 20.0], [-0.01, 7.26, 22.59], [-1.77, 1.88, 22.58], [1.79, 7.1, 36.3], [-0.04, 0.39, 34.49], [1.79, 7.1, 32.57], [-0.04, 0.39, 30.65], [1.79, 7.1, 28.73], [-0.03, 0.39, 26.81], [1.79, 7.1, 24.97], [-0.65, 2.22, 36.3], [1.18, 2.83, 34.49], [-0.66, 2.22, 32.57], [1.18, 2.83, 30.65], [-0.67, 2.22, 28.72], [1.12, 2.82, 26.8], [-0.71, 2.23, 24.9], [0.57, 4.66, 36.3], [2.4, 5.27, 34.49], [0.57, 4.66, 32.57], [2.4, 5.27, 30.65], [0.58, 4.66, 28.72], [2.43, 5.3, 26.82], [0.6, 4.63, 24.95], [-3.09, 9.54, 36.3], [-4.93, 2.83, 34.49], [-3.1, 9.55, 32.57], [-4.93, 2.83, 30.65], [-3.1, 9.55, 28.73], [-4.95, 2.87, 26.82], [-3.11, 9.55, 24.95], [-5.54, 4.66, 36.3], [-3.71, 5.27, 34.49], [-5.54, 4.66, 32.57], [-3.71, 5.27, 30.65], [-5.55, 4.68, 28.73], [-3.7, 5.27, 26.83], [-5.52, 4.69, 24.9], [-4.32, 7.1, 36.3], [-2.49, 7.71, 34.49], [-4.32, 7.1, 32.57], [-2.49, 7.72, 30.65], [-4.33, 7.11, 28.72], [-2.47, 7.69, 26.83], [-4.3, 7.11, 25.09], [-0.65, 8.32, 36.3], [-2.49, 1.61, 34.49], [-0.66, 8.32, 32.57], [-2.49, 1.61, 30.65], [-0.65, 8.33, 28.73], [-2.5, 1.56, 26.8], [-0.63, 8.34, 24.96], [-3.09, 3.44, 36.3], [-1.27, 4.05, 34.49], [-3.1, 3.44, 32.57], [-1.27, 4.05, 30.65], [-3.09, 3.43, 28.72], [-1.22, 4.07, 26.8], [-3.12, 3.45, 25.09], [-1.87, 5.88, 36.3], [-0.04, 6.49, 34.49], [-1.88, 5.88, 32.57], [-0.04, 6.49, 30.65], [-1.87, 5.87, 28.73], [-0.07, 6.51, 26.81], [-1.89, 5.87, 24.91]], "largest_force_eV_per_A": 0.035}, "run_times": ["structure search with the learned potential PET-MAD and D3 (133 atoms): 167 s on 16 vCPUs (AMD EPYC).", "r²SCAN+rVV10 potentials and edges of a bulk crystal in our DFT code (2 atoms): 3 s on 16 vCPUs (AMD EPYC).", "HSE06 band edges of a bulk crystal in our DFT code (2 atoms): 4 s on 16 vCPUs (AMD EPYC).", "r²SCAN+rVV10 relaxation of a slab in our DFT code, 3 runs (63 to 133 atoms): 21 to 286 s each on 16 vCPUs (AMD EPYC).", "r²SCAN+rVV10 single point of a slab in our DFT code, 3 runs (63 to 133 atoms): 38 to 249 s each on 16 vCPUs (AMD EPYC, Intel Xeon)."]}